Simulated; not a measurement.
{"material": "P-3m1 La₂O₃(01-11) on R-3m NaInSe₂(10-11)", "family": "junctions of semiconductors and insulators", "design": {"substrate": "NaInSe2", "film": "La2O3", "fit": 1}, "method": "One abrupt interface between two stoichiometric slabs in vacuum, at 0 K, with the film strained to the substrate. Indices are on the axes of each space group's standard setting. Each crystal was relaxed beforehand in r²SCAN+rVV10 in VASP. The learned potential PET-MAD ranked its faces and endings, and with D3 chose the arrangement, and but for magnetic metals and some other magnets set the film's thinning and inner displacements and each slab's far face, which DFT holds as they are. r²SCAN+rVV10 in our DFT code (PAW, 480 eV, dipole correction) relaxed up to 6 Å on each side of the interface, and the same atoms of each slab alone, for up to three pairs of endings. The values are those of the pair with the highest work of separation less the cost of its two cuts, which is the potential's less what the bare slabs gain in DFT. Band edges are those of the unstrained bulk crystals in HSE06, plus any spin–orbit shift from r²SCAN in VASP, lined up by the atoms' potentials in each slab's middle, and followed to the interface along any field there.", "check_against_measurements": {"summary": "The valence offsets were compared with published measurements on 103 pairs, whatever face was measured, and the conduction offsets on 40, many of them derived from measured gaps. They were 0.91 and 0.93 eV off (root mean square). Half of the valence offsets were within 0.38 eV, but 19 missed by over 1 eV, and the worst by 3.9 eV. Sorted afterwards, those with a face that is said to be made neutral by a partly filled plane, or with a warning of a field, did no better than predicting no change, and those with a gap of over 6 eV were about 1.2 eV off. The work and the dipole are unchecked. About a fifth of the library was added after this comparison: most of its magnets, ordered alloys and semimetals, every crystal of over 24 atoms, and those with Pr, Nd or a noble gas.", "properties": {"valence offset": {"bar": "missed, with a mean error in a change of 0.92 eV, against a bar of 0.35 and 1.76 for predicting no change", "least_change_taken_as_resolved": "0.95 eV"}, "conduction offset": {"bar": "missed, with a mean error in a change of 0.70 eV, against a bar of 0.35 and 1.42 for predicting no change", "least_change_taken_as_resolved": "0.95 eV"}}}, "known_limit": "Our DFT code often warns that a k-mesh, which is shifted off Γ, lacks the crystal's symmetry. For 107 bulk crystals with that warning, the HSE06 gaps were within 0.1 eV of VASP's. Its effect on the slabs is untested.", "warnings": ["Nothing tests how far the two crystals would react in time, or whether this interface could be grown. Other faces, endings or oxygen contents can give very different values."], "caution": "Some of these results are doubtful; see the notes after them.", "substrate": {"formula": "NaInSe2", "space_group": "R-3m", "lattice_lengths_A": [3.979, 3.979, 20.692], "face": "(10-11)", "cells_in_the_ending": 2, "outer_planes_before_relaxing": "Na, Se₂ at 0.8 Å, In₂ at 1.7 Å, Se₂ at 2.6 Å", "on_the_relaxed_bare_face": "each element's outermost atom lies at a depth of 0.0 Å for Na, 0.4 Å for Se and 1.6 Å for In", "hse06_gap_eV": 1.78, "r2scan_rvv10_gap_without_spin_orbit_coupling_eV": 1.46, "spin_orbit_coupling_included": true, "bare_ionisation_energy_eV": 5.34, "bare_electron_affinity_eV": 3.56}, "film": {"formula": "La2O3", "space_group": "P-3m1", "lattice_lengths_A": [3.924, 3.924, 6.077], "face": "(01-11)", "cells_in_the_ending": 1, "outer_planes_before_relaxing": "O, LaO at 0.8 Å, La at 1.2 Å, O at 1.9 Å", "on_the_relaxed_bare_face": "each element's outermost atom lies at a depth of 0.0 Å for O and 0.6 Å for La", "note": "The lattice lengths are the unstrained crystal's, and the bare levels the strained film's.", "hse06_gap_eV": 5.27, "r2scan_rvv10_gap_without_spin_orbit_coupling_eV": 4.18, "spin_orbit_coupling_included": true, "bare_ionisation_energy_eV": 5.87, "bare_electron_affinity_eV": 0.6}, "fit": "2 cells of La₂O₃(01-11) on 2 of NaInSe₂(10-11), with [11-2-3] along [01-1-1], in 55.7 Å² and 126 atoms; the film is strained by +1.4% and +0.4% in the plane and −1.1% along its normal", "values": {"valence_offset_eV": -0.66, "conduction_offset_eV": 2.84, "work_of_separation_J_per_m2": 0.71, "shortest_distance_across_A": 2.54, "interface_dipole_eV": -0.12, "alignment": "straddling (type I), with the lower conduction edge in NaInSe₂ and the higher valence edge in NaInSe₂"}, "standard_errors": {}, "definitions": {"valence_offset_eV": "The film's valence edge less the substrate's.", "conduction_offset_eV": "The film's conduction edge less the substrate's.", "work_of_separation_J_per_m2": "The energy to part the interface into two relaxed slabs, with the film still strained.", "shortest_distance_across_A": "The shortest distance between an atom of the substrate and one of the film.", "interface_dipole_eV": "How far joining raises the film's levels against the substrate's, from where a common vacuum level puts them."}, "search": ["the learned potential PET-MAD, with D3's dispersion, relaxed 32 placings, and has a work of separation of 0.79 J/m² for this one", "NaInSe₂(10-11) is made neutral by a partly filled outer plane, and ends, before relaxing and in 2 cells of its face, in Na, Se₂ at 0.8 Å, In₂ at 1.7 Å, Se₂ at 2.6 Å", "La₂O₃ ends, before relaxing and in one cell of its face, in O, LaO at 0.8 Å, La at 1.2 Å, O at 1.9 Å"], "other_endings": [], "bonding": "shortest distance across 2.54 Å (O–Na, the film's atom first); contacts within 1.17 times their covalent radii and 0.7 Å of both atoms' shortest: O–Na 3.6 per nm² at 2.54–2.55 Å, La–Na 1.8 per nm² at 3.16 Å, La–Se 7.2 per nm² at 3.35–3.40 Å", "structure": {"cell_A": [[-1.99, 6.992, 0.0], [-7.959, 0.0, 0.0], [0.0, 0.0, 57.6]], "symbols": "Na Se Se In In Se Se Na Na Se Se In In Se Se Na Na Se Se In In Se Se Na Na Se Se In In Se Se Na Na Se Se In In Se Se Na Na Se Se In In Se Se Na Na Se Se In In Se Se Na O La O La O O La O La O O La O La O O La O La O O La O La O O La O La O O La O La O O La O La O O La O La O O La O La O O La O La O O La O La O O La O La O O La O La O", "substrate_atoms": 56, "positions_from_the_learned_potential_A": [[-8.0, 3.28, 6.82], [-5.98, 5.23, 7.23], [-1.96, 5.36, 7.16], [-3.99, 6.56, 8.39], [-7.93, 6.62, 8.38], [-7.98, 1.5, 9.05], [-3.96, 1.45, 9.07], [-5.93, 3.6, 9.8], [-2.03, 3.62, 9.78], [-3.96, 5.62, 10.87], [-7.98, 5.63, 10.86], [-7.96, 0.42, 11.65], [-3.98, 0.41, 11.62], [-5.97, 2.1, 12.51], [-1.99, 2.1, 12.51], [-3.98, 4.16, 13.33], [-7.96, 4.16, 13.33], [-1.99, 6.23, 14.15], [-5.97, 6.23, 14.15], [-5.97, 0.95, 15.03], [-1.99, 0.95, 15.03], [-3.98, 2.66, 15.91], [-7.96, 2.66, 15.91], [-1.99, 4.73, 16.73], [-5.97, 4.73, 16.73], [-7.96, 6.79, 17.55], [-3.98, 6.79, 17.55], [-3.98, 1.51, 18.43], [-7.96, 1.51, 18.43], [-1.99, 3.23, 19.31], [-5.97, 3.23, 19.31], [-7.96, 5.29, 20.13], [-3.98, 5.29, 20.13], [-3.98, 0.37, 20.95], [-7.96, 0.37, 20.95], [-1.99, 2.08, 21.83], [-5.97, 2.08, 21.83], [-7.96, 3.79, 22.71], [-3.98, 3.79, 22.71], [-5.97, 5.86, 23.53], [-1.99, 5.86, 23.53], [-1.99, 0.93, 24.35], [-5.97, 0.93, 24.35], [-7.95, 2.61, 25.2], [-3.98, 2.63, 25.15], [-5.97, 4.4, 26.04], [-1.98, 4.4, 26.03], [-3.95, 6.39, 27.02], [-7.99, 6.4, 27.05], [-7.98, 1.53, 27.84], [-3.97, 1.53, 27.72], [-5.98, 3.3, 28.45], [-1.98, 3.35, 28.45], [-4.01, 4.65, 29.64], [-7.93, 4.69, 29.69], [-3.88, 0.04, 30.06], [-1.99, 3.08, 50.78], [-3.98, 1.97, 50.23], [-3.97, 6.92, 49.79], [-5.97, 5.13, 49.64], [-3.98, 4.03, 49.03], [-3.98, 1.46, 47.97], [-1.99, 0.31, 47.37], [-5.97, 5.4, 47.13], [-3.98, 3.55, 46.74], [-1.98, 2.44, 46.13], [-3.98, 6.76, 45.05], [-5.97, 5.65, 44.41], [-3.98, 3.77, 44.13], [-1.99, 1.89, 43.85], [-3.98, 0.78, 43.22], [-5.97, 5.09, 42.11], [-3.98, 3.98, 41.48], [-1.99, 2.1, 41.2], [-3.98, 0.23, 40.92], [-3.98, 6.11, 40.29], [-3.98, 3.43, 39.18], [-1.99, 2.32, 38.55], [-3.98, 0.44, 38.27], [-3.98, 5.55, 37.99], [-5.97, 4.44, 37.36], [-1.95, 1.77, 36.28], [-3.97, 0.66, 35.65], [-3.96, 5.86, 35.3], [-1.97, 3.89, 35.04], [-3.99, 2.74, 34.56], [-4.0, 0.21, 33.36], [-3.98, 6.05, 32.74], [-2.23, 4.23, 32.72], [-3.97, 2.43, 32.25], [-2.08, 1.17, 31.47], [-5.97, 3.08, 50.78], [-7.96, 1.97, 50.23], [-7.95, 6.92, 49.79], [-1.99, 5.13, 49.64], [-7.96, 4.03, 49.03], [-7.95, 1.46, 47.97], [-5.97, 0.31, 47.37], [-1.99, 5.4, 47.13], [-7.96, 3.55, 46.74], [-5.96, 2.44, 46.13], [-7.96, 6.76, 45.05], [-1.99, 5.65, 44.41], [-7.96, 3.77, 44.13], [-5.97, 1.89, 43.85], [-7.96, 0.78, 43.22], [-1.99, 5.09, 42.11], [-7.96, 3.98, 41.48], [-5.97, 2.1, 41.2], [-7.96, 0.23, 40.92], [-7.96, 6.11, 40.29], [-7.96, 3.43, 39.18], [-5.97, 2.32, 38.55], [-7.96, 0.44, 38.27], [-7.96, 5.55, 37.99], [-1.99, 4.44, 37.36], [-6.01, 1.75, 36.28], [-7.97, 0.65, 35.59], [-7.97, 5.79, 35.27], [-6.0, 3.88, 35.04], [-7.96, 2.73, 34.31], [-7.92, 0.17, 33.26], [-7.92, 6.09, 32.71], [-5.81, 4.31, 32.72], [-7.96, 2.18, 32.02], [-5.88, 1.16, 31.48]], "relaxed_positions_A": [[-8.0, 3.28, 6.82], [-5.98, 5.23, 7.23], [-1.96, 5.36, 7.16], [-3.99, 6.56, 8.39], [-7.93, 6.62, 8.38], [-7.98, 1.5, 9.05], [-3.96, 1.45, 9.07], [-5.93, 3.6, 9.8], [-2.03, 3.62, 9.78], [-3.96, 5.62, 10.87], [-7.98, 5.63, 10.86], [-7.96, 0.42, 11.65], [-3.98, 0.41, 11.62], [-5.97, 2.1, 12.51], [-1.99, 2.1, 12.51], [-3.98, 4.16, 13.33], [-7.96, 4.16, 13.33], [-1.99, 6.23, 14.15], [-5.97, 6.23, 14.15], [-5.97, 0.95, 15.03], [-1.99, 0.95, 15.03], [-3.98, 2.66, 15.91], [-7.96, 2.66, 15.91], [-1.99, 4.73, 16.73], [-5.97, 4.73, 16.73], [-7.96, 6.79, 17.55], [-3.98, 6.79, 17.55], [-3.98, 1.51, 18.43], [-7.96, 1.51, 18.43], [-1.99, 3.23, 19.31], [-5.97, 3.23, 19.31], [-7.96, 5.29, 20.13], [-3.98, 5.29, 20.13], [-3.98, 0.37, 20.95], [-7.96, 0.37, 20.95], [-1.99, 2.08, 21.83], [-5.97, 2.08, 21.83], [-7.96, 3.79, 22.71], [-3.98, 3.79, 22.71], [-5.97, 5.86, 23.53], [-1.99, 5.86, 23.53], [-1.99, 0.93, 24.35], [-5.97, 0.93, 24.35], [-7.96, 2.61, 25.25], [-3.98, 2.64, 25.19], [-5.97, 4.36, 26.07], [-1.99, 4.37, 26.06], [-3.95, 6.35, 27.09], [-8.0, 6.36, 27.1], [-7.98, 1.49, 27.8], [-3.97, 1.48, 27.71], [-5.98, 3.23, 28.53], [-1.98, 3.29, 28.52], [-4.01, 4.64, 29.63], [-7.93, 4.67, 29.65], [-3.96, 0.09, 30.13], [-1.99, 3.21, 50.78], [-3.99, 2.1, 50.23], [-3.97, 7.05, 49.79], [-5.97, 5.26, 49.64], [-3.98, 4.16, 49.03], [-3.98, 1.59, 47.97], [-1.99, 0.44, 47.37], [-5.97, 5.53, 47.13], [-3.98, 3.67, 46.74], [-1.99, 2.57, 46.14], [-3.98, 6.89, 45.05], [-5.97, 5.78, 44.42], [-3.98, 3.9, 44.13], [-1.99, 2.02, 43.85], [-3.98, 0.91, 43.22], [-5.97, 5.22, 42.11], [-3.98, 4.11, 41.48], [-1.99, 2.23, 41.2], [-3.98, 0.35, 40.92], [-3.98, 6.23, 40.29], [-3.98, 3.56, 39.18], [-1.99, 2.44, 38.55], [-3.98, 0.57, 38.27], [-3.98, 5.68, 37.99], [-5.97, 4.57, 37.36], [-1.97, 1.83, 36.26], [-3.98, 0.74, 35.61], [-3.96, 5.92, 35.21], [-1.97, 3.97, 35.04], [-3.99, 2.83, 34.49], [-4.0, 0.26, 33.28], [-3.97, 6.12, 32.7], [-2.1, 4.33, 32.68], [-3.98, 2.47, 32.2], [-2.08, 1.25, 31.38], [-5.97, 3.21, 50.78], [-7.97, 2.1, 50.23], [-7.95, 7.05, 49.79], [-1.99, 5.26, 49.64], [-7.96, 4.16, 49.03], [-7.96, 1.59, 47.97], [-5.97, 0.44, 47.37], [-1.99, 5.53, 47.13], [-7.96, 3.67, 46.74], [-5.97, 2.57, 46.14], [-7.96, 6.89, 45.05], [-1.99, 5.78, 44.42], [-7.96, 3.9, 44.13], [-5.97, 2.02, 43.85], [-7.96, 0.91, 43.22], [-1.99, 5.22, 42.11], [-7.96, 4.11, 41.48], [-5.97, 2.23, 41.2], [-7.96, 0.35, 40.92], [-7.96, 6.23, 40.29], [-7.96, 3.56, 39.18], [-5.97, 2.44, 38.55], [-7.96, 0.57, 38.27], [-7.96, 5.68, 37.99], [-1.99, 4.57, 37.36], [-5.99, 1.83, 36.27], [-7.96, 0.74, 35.58], [-7.97, 5.87, 35.21], [-5.99, 3.97, 35.03], [-7.95, 2.81, 34.33], [-7.93, 0.26, 33.22], [-7.96, 6.11, 32.68], [-5.88, 4.35, 32.66], [-7.95, 2.29, 32.03], [-5.88, 1.23, 31.36]], "largest_force_eV_per_A": 0.027}, "notes_on_the_results": {"warnings": ["NaInSe₂'s bare levels, and so the dipole, are those of its partly filled plane, and may be far from a real surface's. So may the line-up, where the crystals hardly bond."]}, "run_times": ["structure search with the learned potential PET-MAD and D3 (126 atoms): 234 s on 16 vCPUs (AMD EPYC).", "r²SCAN+rVV10 potentials and edges of a bulk crystal in our DFT code, 2 runs (4 to 5 atoms): 6 to 10 s each on 16 vCPUs (AMD EPYC).", "HSE06 band edges of a bulk crystal in our DFT code, 2 runs (4 to 5 atoms): 7 s each on 16 vCPUs (AMD EPYC).", "r²SCAN+rVV10 relaxation of a slab in our DFT code, 3 runs (56 to 126 atoms): 37 to 530 s each on 16 vCPUs (AMD EPYC, Intel Xeon).", "r²SCAN+rVV10 single point of a slab in our DFT code, 3 runs (56 to 126 atoms): 72 to 383 s each on 16 vCPUs (AMD EPYC, Intel Xeon)."]}